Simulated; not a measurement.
{"property": "wetting of a surface by a metal: the energies of its first pseudomorphic layers", "metal": "Pt", "substrate": "bare TiN(111), ending in Ti", "series": ["Whole layers on bare TiN(111), ending in Ti, by the metal", "Whole layers of Pt, by the substrate"], "slab": "The slab was cut from the bulk crystal, with 7 atomic layers, of which 4 are Ti. The lowest 3 are held at the bulk's places. A held layer of O covers its back. Its cell has 8 atoms. This slab's lowest state is magnetic in r²SCAN+rVV10, and more weakly so in RPBE, which wasn't checked against a measurement.", "method": "Plane-wave PAW DFT, with a dipole correction, a 16×16 k-mesh and 0.15 eV of Gaussian smearing, from which the energies are extrapolated to none. r²SCAN+rVV10 (cutoff 570 eV) chose the structures. PBEsol (510 eV), rev-vdW-DF2 (510 eV) and RPBE (510 eV) relaxed those again wherever they give a value, with no wider search. All are on r²SCAN+rVV10's lattice. In the DFT code each final energy had a search for lower electronic states with collinear spins, which doesn't try every magnetic order. There is no spin–orbit, zero-point or thermal term, and no vibrations were calculated. The free atom is in each method's lowest state, which needn't be the real atom's.", "search": "Each layer has one atom in the face's smallest cell. It was relaxed from several symmetric places on each of the lowest stacks so far. Each method then relaxed the best again from a shifted start with no symmetry, while the other places may be saddles. The face's smallest cell allows nothing with a longer period, such as a slightly denser or looser layer, a dislocation, a ripple, or an alloy or antiferromagnetic order within a layer, any of which could lie lower. The clean face is unreconstructed too, which favours wetting where the real one reconstructs.", "definitions": "A layer's energy is the best stack's with it less the best without it, for each atom, over the unstrained bulk metal. If the first is negative, a whole layer is lower than large islands on this bare surface, so the metal wets it in equilibrium. If it's positive, this pseudomorphic layer alone doesn't wet.", "known_errors": "This method missed our own mark against measurements. In r²SCAN+rVV10 the first layer's sign gave the observed growth in 29 of 35 pairs, and wrongly said 'wets' in 1 and 'does not wet' in 5, while guessing that metals alone are wetted gets 29. Most of the latter misses are cobalt's. Real growth needn't be in equilibrium, and no nitride or carbide was among those pairs. On twelve of their own faces, metals' layers, which should be zero, were within 0.04 eV of it (about 1% of their cohesive energies). The smallest cell can hold a layer that isn't stable. ", "doubts": ["Some of these results are doubtful; see the notes after them."], "layers'_energies_over_the_bulk_metal_eV": {"layer 1": {"r²SCAN+rVV10": -1.34, "PBEsol": -1.27, "rev-vdW-DF2": -1.38, "RPBE": -1.43}, "layer 2": {"r²SCAN+rVV10": 0.52, "PBEsol": 0.54, "rev-vdW-DF2": 0.45, "RPBE": 0.36}, "layer 3": {"r²SCAN+rVV10": 0.3, "PBEsol": 0.3, "rev-vdW-DF2": 0.28, "RPBE": 0.24}}, "agreement_on_the_sign": {"layer 1": "all 4 methods agree", "layer 2": "all 4 methods agree", "layer 3": "all 4 methods agree"}, "first_layer's_change_of_the_surface_energy_J_per_m2": {"r²SCAN+rVV10": -2.77, "PBEsol": -2.63, "rev-vdW-DF2": -2.85, "RPBE": -2.97}, "first_layer's_binding_against_free_atoms_eV": {"r²SCAN+rVV10": 7.45, "PBEsol": 7.68, "rev-vdW-DF2": 7.28, "RPBE": 6.26}, "free_atom's_unpaired_electrons": {"r²SCAN+rVV10": 2.0, "PBEsol": 2.0, "rev-vdW-DF2": 2.0, "RPBE": 2.0}, "bulk_metal_cohesive_energy_eV": {"r²SCAN+rVV10": 6.11, "PBEsol": 6.41, "rev-vdW-DF2": 5.9, "RPBE": 4.83}, "in_r²SCAN+rVV10": {"surface_cell_ang": [[2.587, -1.494], [0.0, 2.987]], "bulk_metal": "fcc, with a = 3.926 Å", "principal_strains_of_the_layers_percent": {"against its own fcc (111)": [7.6, 7.6]}, "clean_slab": {"work_function_eV": 4.57}, "with 1 layer": {"neighbours_beneath_from_the_first_layer_up": ["3 Ti at 2.63 Å, and straight above Ti at a depth of 4.35 Å"], "top_layer's_other_places_over_this_one_eV": {"3 Ti at 2.64 Å, and straight above N at a depth of 3.17 Å": 0.05, "1 Ti at 2.31 Å, and straight above Ti at a depth of 2.31 Å": 0.72}, "bader_charges_from_the_first_layer_up_e": [-0.71], "Hirshfeld_moments_from_the_first_layer_up_muB": [0.0], "top_layer's_d_band_centre_within_-10_to_8_eV_of_the_Fermi_level_eV": -2.79, "work_function_eV": 4.41, "atoms_ang": ["O 0.000 0.000 2.000", "Ti 1.725 0.000 2.950", "N 0.862 1.494 4.170", "Ti 0.000 0.000 5.389", "N 1.725 0.000 6.621", "Ti 0.862 1.493 7.858", "N 0.000 0.000 9.076", "Ti 1.725 -0.001 10.222", "Pt 3.449 -2.987 12.208"]}, "with 2 layers": {"neighbours_beneath_from_the_first_layer_up": ["3 Ti at 2.64 Å, and straight above Ti at a depth of 4.38 Å", "3 Pt at 2.81 Å, and straight above Ti at a depth of 4.22 Å"], "bader_charges_from_the_first_layer_up_e": [-0.61, -0.13], "Hirshfeld_moments_from_the_first_layer_up_muB": [0.0, 0.0], "top_layer's_d_band_centre_within_-10_to_8_eV_of_the_Fermi_level_eV": -1.76, "work_function_eV": 5.84, "atoms_ang": ["O 0.000 0.000 2.000", "Ti 1.725 0.000 2.950", "N 0.862 1.494 4.170", "Ti 0.000 0.000 5.389", "N 1.725 0.000 6.616", "Ti 0.862 1.493 7.845", "N 0.000 0.000 9.069", "Ti 1.725 0.000 10.227", "Pt 3.449 -2.987 12.225", "Pt 4.312 -4.481 14.442"]}, "with 3 layers": {"neighbours_beneath_from_the_first_layer_up": ["3 Ti at 2.67 Å, and straight above Ti at a depth of 4.41 Å", "3 Pt at 2.79 Å, and straight above Ti at a depth of 4.23 Å", "3 Pt at 2.71 Å, and straight above N at a depth of 7.47 Å"], "bader_charges_from_the_first_layer_up_e": [-0.67, 0.01, -0.06], "Hirshfeld_moments_from_the_first_layer_up_muB": [0.06, 0.37, 0.44], "top_layer's_d_band_centre_within_-10_to_8_eV_of_the_Fermi_level_eV": -2.04, "work_function_eV": 5.68, "atoms_ang": ["O 0.000 0.000 2.000", "Ti 1.725 0.000 2.950", "N 0.862 1.494 4.170", "Ti 0.000 0.000 5.389", "N 1.724 0.000 6.617", "Ti 0.862 1.494 7.851", "N 0.000 0.000 9.069", "Ti 1.724 0.000 10.221", "Pt 3.449 -2.987 12.259", "Pt 4.311 -4.480 14.446", "Pt 5.173 -5.974 16.540"]}}, "notes_on_the_results": {"doubts": ["The program questioned the state or energy of the free atom in PBEsol (fractionally_occupied_shell) and the free atom in rev-vdW-DF2 (fractionally_occupied_shell).", "The clean slab is magnetic in r²SCAN+rVV10, PBEsol, rev-vdW-DF2 and RPBE, which may be an artefact, and the energies there include whatever of that magnetism the metal quenches."]}, "run_times": ["r²SCAN+rVV10 relaxation of a clean slab (8 atoms): 151 s on 16 vCPUs (AMD EPYC).", "r²SCAN+rVV10 relaxation of whole layers, with the search for lower states, in the DFT code, 25 runs (9 to 11 atoms): 74 to 881 s each on 8 vCPUs (AMD EPYC, Intel Xeon).", "r²SCAN+rVV10 relaxation of whole layers from a shifted start, with no symmetry, in the DFT code, 3 runs (9 to 11 atoms): 76 to 155 s each on 8 vCPUs (AMD EPYC).", "PBEsol relaxation of a clean slab (8 atoms): 11 s on 16 vCPUs (AMD EPYC).", "PBEsol relaxation of whole layers, with the search for lower states, in the DFT code, 3 runs (9 to 11 atoms): 65 to 184 s each on 8 vCPUs (AMD EPYC).", "PBEsol relaxation of whole layers from a shifted start, with no symmetry, in the DFT code, 3 runs (9 to 11 atoms): 40 to 89 s each on 8 vCPUs (AMD EPYC).", "rev-vdW-DF2 relaxation of a clean slab (8 atoms): 10 s on 16 vCPUs (AMD EPYC).", "rev-vdW-DF2 relaxation of whole layers, with the search for lower states, in the DFT code, 3 runs (9 to 11 atoms): 61 to 212 s each on 8 vCPUs (AMD EPYC).", "rev-vdW-DF2 relaxation of whole layers from a shifted start, with no symmetry, in the DFT code, 3 runs (9 to 11 atoms): 48 to 106 s each on 8 vCPUs (AMD EPYC).", "RPBE relaxation of a clean slab (8 atoms): 12 s on 16 vCPUs (AMD EPYC).", "RPBE relaxation of whole layers, with the search for lower states, in the DFT code, 3 runs (9 to 11 atoms): 82 to 162 s each on 8 vCPUs (AMD EPYC).", "RPBE relaxation of whole layers from a shifted start, with no symmetry, in the DFT code, 3 runs (9 to 11 atoms): 45 to 96 s each on 8 vCPUs (AMD EPYC).", "r²SCAN+rVV10 single point of a clean slab, with the search for lower states, in the DFT code (8 atoms): 94 s on 16 vCPUs (AMD EPYC).", "r²SCAN+rVV10 states of a free atom in the DFT code (1 atoms): 323 s on 8 vCPUs (AMD EPYC).", "r²SCAN+rVV10 relaxation of a bulk metal in the DFT code (1 atoms): 10 s on 8 vCPUs (AMD EPYC).", "PBEsol single point of a clean slab, with the search for lower states, in the DFT code (8 atoms): 49 s on 16 vCPUs (AMD EPYC).", "PBEsol states of a free atom in the DFT code (1 atoms): 22 s on 8 vCPUs (AMD EPYC).", "PBEsol relaxation of a bulk metal in the DFT code (1 atoms): 7 s on 8 vCPUs (AMD EPYC).", "rev-vdW-DF2 single point of a clean slab, with the search for lower states, in the DFT code (8 atoms): 74 s on 16 vCPUs (AMD EPYC).", "rev-vdW-DF2 states of a free atom in the DFT code (1 atoms): 52 s on 8 vCPUs (AMD EPYC).", "rev-vdW-DF2 relaxation of a bulk metal in the DFT code (1 atoms): 14 s on 8 vCPUs (AMD EPYC).", "RPBE single point of a clean slab, with the search for lower states, in the DFT code (8 atoms): 52 s on 16 vCPUs (AMD EPYC).", "RPBE states of a free atom in the DFT code (1 atoms): 31 s on 8 vCPUs (AMD EPYC).", "RPBE relaxation of a bulk metal in the DFT code (1 atoms): 9 s on 8 vCPUs (AMD EPYC)."]}